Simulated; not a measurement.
{"material": "Pnma Ca₂Sn(100) on Cmc2₁ Si₂N₂O(110)", "family": "junctions of semiconductors and insulators", "design": {"substrate": "Si2N2O", "film": "Ca2Sn", "fit": 1}, "method": "One abrupt interface between two stoichiometric slabs in vacuum, at 0 K, with the film strained to the substrate. Each crystal was relaxed beforehand in r²SCAN+rVV10 in VASP. The learned potential PET-MAD ranked its faces and endings, and with D3 chose the arrangement, and but for a ferromagnet set the film's thinning and inner displacements and each slab's far face, which DFT holds as they are. r²SCAN+rVV10 in our DFT code (PAW, 480 eV, dipole correction) relaxed up to 6 Å on each side of the interface, and the same atoms of each slab alone, for up to three pairs of endings. The values are those of the pair with the highest work of separation less what its two cuts cost in the potential. Band edges are those of the unstrained bulk crystals in HSE06, plus any spin–orbit shift from r²SCAN in VASP, lined up by the atoms' potentials in each slab's middle, and followed to the interface along any field there.", "check_against_measurements": {"summary": "The valence offsets were compared with published measurements on 103 pairs, whatever face was measured, and the conduction offsets on 40, many of them derived from measured gaps. They were 0.91 and 0.93 eV off (root mean square). Half of the valence offsets were within 0.38 eV, but 19 missed by over 1 eV, and the worst by 3.9 eV. Sorted afterwards, those with a face that is said to be made neutral by a partly filled plane, or with a warning of a field, did no better than predicting no change, and those with a gap of over 6 eV were about 1.2 eV off. The work and the dipole are unchecked. About a fifth of the library was added after this comparison: most of its magnets, ordered alloys and semimetals, every crystal of over 24 atoms, and those with Pr, Nd or a noble gas.", "properties": {"valence offset": {"bar": "missed, with a mean error in a change of 0.92 eV, against a bar of 0.35 and 1.76 for predicting no change", "least_change_taken_as_resolved": "0.95 eV"}, "conduction offset": {"bar": "missed, with a mean error in a change of 0.70 eV, against a bar of 0.35 and 1.42 for predicting no change", "least_change_taken_as_resolved": "0.95 eV"}}}, "warnings": ["Nothing tests whether the two crystals would react, or whether this interface could be grown. Other faces, endings or oxygen contents can give very different values."], "substrate": {"formula": "Si2N2O", "space_group": "Cmc2_1", "lattice_lengths_A": [8.874, 5.489, 4.849], "face": "(110)", "cells_in_the_ending": 1, "outer_planes_before_relaxing": "SiN, O at 0.6 Å, N at 1.2 Å, Si₂ at 1.6 Å", "hse06_gap_eV": 6.65, "spin_orbit_coupling_included": false, "bare_ionisation_energy_eV": 7.83, "bare_electron_affinity_eV": 1.18}, "film": {"formula": "Ca2Sn", "space_group": "Pnma", "lattice_lengths_A": [7.907, 5.04, 9.531], "face": "(100)", "cells_in_the_ending": 1, "outer_planes_before_relaxing": "Ca, Ca at 1.1 Å, Sn₂ at 1.8 Å, Ca at 2.5 Å", "hse06_gap_eV": 0.38, "spin_orbit_coupling_included": true, "bare_ionisation_energy_eV": 2.75, "bare_electron_affinity_eV": 2.37}, "fit": "1 cell of Ca₂Sn(100) on 2 of Si₂N₂O(110), with [010] along [1-10], in 50.6 Å² and 116 atoms; the film is strained by +3.5% and +1.7% in the plane and −3.8% along its normal", "values": {"valence_offset_eV": 3.99, "conduction_offset_eV": -2.28, "work_of_separation_J_per_m2": 2.32, "shortest_distance_across_A": 2.42, "interface_dipole_eV": -1.08, "alignment": "straddling (type I), with the lower conduction edge in Ca₂Sn and the higher valence edge in Ca₂Sn"}, "standard_errors": {}, "definitions": {"valence_offset_eV": "The film's valence edge less the substrate's.", "conduction_offset_eV": "The film's conduction edge less the substrate's.", "work_of_separation_J_per_m2": "The energy to part the interface into two relaxed slabs, with the film still strained.", "shortest_distance_across_A": "The shortest distance between an atom of the substrate and one of the film.", "interface_dipole_eV": "How far joining raises the film's levels against the substrate's, from where a common vacuum level puts them."}, "search": ["the learned potential PET-MAD, with D3's dispersion, relaxed 32 placings, and has a work of separation of 2.35 J/m² for this one", "Si₂N₂O ends, before relaxing and in one cell of its face, in SiN, O at 0.6 Å, N at 1.2 Å, Si₂ at 1.6 Å", "Ca₂Sn ends, before relaxing and in one cell of its face, in Ca, Ca at 1.1 Å, Sn₂ at 1.8 Å, Ca at 2.5 Å"], "other_endings": [], "bonding": "shortest distance across 2.42 Å (Ca–N, the film's atom first); contacts within 1.17 times their covalent radii and 0.7 Å of both atoms' shortest: Ca–N 5.9 per nm² at 2.42–2.55 Å, Ca–O 5.9 per nm² at 2.45–2.66 Å, Sn–Si 4.0 per nm² at 2.55–2.80 Å, Ca–Si 5.9 per nm² at 3.06–3.13 Å", "structure": {"cell_A": [[0.0, 5.217, 0.0], [-9.698, 0.0, 0.0], [0.0, 0.0, 53.76]], "symbols": "N Si O N Si Si N O Si N N Si O N Si Si N O Si N N Si O N Si Si N O Si N N Si O N Si Si N O Si N N Si O N Si Si N O Si N N Si O N Si Si N O Si N N Si O N Si Si N O Si N N Si O N Si Si N O Si N Ca Ca Sn Sn Ca Ca Ca Ca Sn Sn Ca Ca Ca Ca Sn Sn Ca Ca Ca Ca Sn Sn Ca Ca Ca Ca Sn Sn Ca Ca Ca Ca Sn Sn Ca Ca", "substrate_atoms": 80, "positions_from_the_learned_potential_A": [[-4.12, 2.26, 6.96], [-2.62, 2.62, 7.37], [-2.03, 4.1, 7.48], [-1.67, 1.46, 8.12], [-9.67, 1.68, 8.36], [-2.42, 0.01, 8.64], [-4.1, 0.19, 8.92], [-4.63, 2.77, 9.59], [-0.0, 4.31, 10.04], [-1.68, 4.71, 10.1], [-4.1, 4.51, 11.58], [-2.43, 4.88, 11.64], [-2.17, 1.17, 12.17], [-1.68, 3.77, 12.74], [-0.0, 4.01, 13.05], [-2.43, 2.33, 13.29], [-4.1, 2.56, 13.61], [-4.59, 5.16, 14.17], [-0.0, 1.45, 14.7], [-1.68, 1.84, 14.77], [-4.1, 1.61, 16.24], [-2.43, 1.99, 16.31], [-2.17, 3.5, 16.84], [-1.68, 0.89, 17.4], [-0.0, 1.12, 17.72], [-2.43, 4.66, 17.96], [-4.1, 4.89, 18.27], [-4.59, 2.27, 18.83], [-9.69, 3.79, 19.36], [-1.67, 4.17, 19.44], [-4.1, 3.9, 20.88], [-2.45, 4.38, 20.95], [-2.26, 0.71, 21.45], [-1.7, 3.34, 22.15], [-9.68, 3.55, 22.38], [-2.46, 1.8, 22.64], [-4.11, 2.11, 23.07], [-4.33, 4.74, 23.33], [-0.05, 1.17, 24.18], [-1.74, 1.37, 24.11], [-8.97, 2.26, 6.96], [-7.47, 2.62, 7.37], [-6.88, 4.1, 7.48], [-6.52, 1.46, 8.12], [-4.82, 1.68, 8.36], [-7.27, 0.01, 8.64], [-8.95, 0.19, 8.92], [-9.48, 2.77, 9.59], [-4.85, 4.31, 10.04], [-6.53, 4.71, 10.1], [-8.95, 4.51, 11.58], [-7.28, 4.88, 11.64], [-7.02, 1.17, 12.17], [-6.52, 3.77, 12.74], [-4.85, 4.01, 13.05], [-7.27, 2.33, 13.29], [-8.95, 2.56, 13.61], [-9.44, 5.16, 14.17], [-4.85, 1.45, 14.7], [-6.52, 1.84, 14.77], [-8.95, 1.61, 16.24], [-7.27, 1.99, 16.31], [-7.02, 3.5, 16.84], [-6.52, 0.89, 17.4], [-4.85, 1.12, 17.72], [-7.27, 4.66, 17.96], [-8.95, 4.89, 18.27], [-9.44, 2.27, 18.83], [-4.86, 3.78, 19.35], [-6.53, 4.16, 19.44], [-8.95, 4.01, 20.91], [-7.27, 4.41, 20.97], [-7.11, 0.77, 21.36], [-6.54, 3.36, 22.19], [-4.83, 3.5, 22.38], [-7.25, 1.79, 22.63], [-8.93, 2.14, 22.97], [-9.49, 4.71, 23.6], [-4.91, 0.89, 24.14], [-6.56, 1.11, 24.0], [-5.21, 1.86, 46.8], [-8.99, 1.87, 46.03], [-7.01, 4.48, 45.56], [-2.32, 1.86, 45.34], [-3.87, 4.47, 44.67], [-0.36, 4.47, 43.73], [-6.28, 1.86, 43.3], [-2.62, 1.86, 42.17], [-4.34, 4.47, 41.54], [-9.19, 1.86, 41.63], [-7.48, 4.47, 40.95], [-1.48, 4.45, 39.85], [-5.17, 1.88, 39.53], [-8.88, 1.86, 38.42], [-7.15, 4.47, 37.73], [-2.31, 1.86, 37.84], [-4.03, 4.47, 37.15], [-0.33, 4.49, 36.04], [-6.33, 1.85, 35.72], [-2.62, 1.86, 34.61], [-4.34, 4.47, 33.93], [-9.19, 1.86, 34.03], [-7.48, 4.47, 33.35], [-1.48, 4.45, 32.25], [-5.17, 1.88, 31.92], [-8.88, 1.86, 30.82], [-7.15, 4.47, 30.13], [-2.31, 1.86, 30.23], [-4.03, 4.51, 29.61], [-0.29, 4.38, 28.36], [-6.33, 1.85, 27.94], [-2.64, 1.81, 26.77], [-4.57, 4.67, 26.53], [-9.16, 1.76, 26.6], [-7.51, 4.33, 25.02], [-2.21, 4.24, 24.46]], "relaxed_positions_A": [[-4.12, 2.26, 6.96], [-2.62, 2.62, 7.37], [-2.03, 4.1, 7.48], [-1.67, 1.46, 8.12], [-9.67, 1.68, 8.36], [-2.42, 0.01, 8.64], [-4.1, 0.19, 8.92], [-4.63, 2.77, 9.59], [-0.0, 4.31, 10.04], [-1.68, 4.71, 10.1], [-4.1, 4.51, 11.58], [-2.43, 4.88, 11.64], [-2.17, 1.17, 12.17], [-1.68, 3.77, 12.74], [-0.0, 4.01, 13.05], [-2.43, 2.33, 13.29], [-4.1, 2.56, 13.61], [-4.59, 5.16, 14.17], [-0.0, 1.45, 14.7], [-1.68, 1.84, 14.77], [-4.1, 1.61, 16.24], [-2.43, 1.99, 16.31], [-2.17, 3.5, 16.84], [-1.68, 0.89, 17.4], [-0.0, 1.12, 17.72], [-2.43, 4.66, 17.96], [-4.1, 4.89, 18.27], [-4.59, 2.27, 18.83], [-9.7, 3.79, 19.37], [-1.67, 4.18, 19.44], [-4.1, 3.9, 20.88], [-2.45, 4.39, 20.96], [-2.28, 0.73, 21.42], [-1.7, 3.36, 22.16], [-9.68, 3.56, 22.4], [-2.46, 1.8, 22.65], [-4.1, 2.11, 23.08], [-4.31, 4.74, 23.33], [-0.04, 1.17, 24.2], [-1.73, 1.35, 24.09], [-8.97, 2.26, 6.96], [-7.47, 2.62, 7.37], [-6.88, 4.1, 7.48], [-6.52, 1.46, 8.12], [-4.82, 1.68, 8.36], [-7.27, 0.01, 8.64], [-8.95, 0.19, 8.92], [-9.48, 2.77, 9.59], [-4.85, 4.31, 10.04], [-6.53, 4.71, 10.1], [-8.95, 4.51, 11.58], [-7.28, 4.88, 11.64], [-7.02, 1.17, 12.17], [-6.52, 3.77, 12.74], [-4.85, 4.01, 13.05], [-7.27, 2.33, 13.29], [-8.95, 2.56, 13.61], [-9.44, 5.16, 14.17], [-4.85, 1.45, 14.7], [-6.52, 1.84, 14.77], [-8.95, 1.61, 16.24], [-7.27, 1.99, 16.31], [-7.02, 3.5, 16.84], [-6.52, 0.89, 17.4], [-4.85, 1.12, 17.72], [-7.27, 4.66, 17.96], [-8.95, 4.89, 18.27], [-9.44, 2.27, 18.83], [-4.86, 3.78, 19.36], [-6.53, 4.16, 19.44], [-8.95, 4.01, 20.91], [-7.27, 4.42, 20.98], [-7.12, 0.78, 21.33], [-6.54, 3.37, 22.18], [-4.83, 3.5, 22.4], [-7.26, 1.79, 22.63], [-8.93, 2.14, 22.96], [-9.47, 4.72, 23.6], [-4.91, 0.89, 24.16], [-6.56, 1.09, 23.98], [-5.21, 1.91, 46.84], [-8.99, 1.91, 46.06], [-7.02, 4.52, 45.59], [-2.32, 1.91, 45.37], [-3.87, 4.51, 44.7], [-0.36, 4.52, 43.76], [-6.28, 1.91, 43.34], [-2.62, 1.9, 42.2], [-4.35, 4.52, 41.57], [-9.19, 1.91, 41.67], [-7.48, 4.51, 40.98], [-1.48, 4.5, 39.88], [-5.18, 1.92, 39.56], [-8.88, 1.9, 38.45], [-7.16, 4.51, 37.76], [-2.31, 1.9, 37.87], [-4.03, 4.51, 37.18], [-0.33, 4.53, 36.08], [-6.33, 1.89, 35.75], [-2.63, 1.9, 34.65], [-4.35, 4.52, 33.97], [-9.19, 1.91, 34.06], [-7.48, 4.51, 33.38], [-1.48, 4.5, 32.28], [-5.18, 1.92, 31.95], [-8.88, 1.9, 30.85], [-7.16, 4.51, 30.16], [-2.31, 1.9, 30.27], [-4.03, 4.55, 29.67], [-0.28, 4.41, 28.42], [-6.35, 1.85, 28.04], [-2.64, 1.82, 26.91], [-4.6, 4.7, 26.55], [-9.17, 1.75, 26.62], [-7.53, 4.35, 25.09], [-2.22, 4.23, 24.5]], "largest_force_eV_per_A": 0.079}, "run_times": ["structure search with the learned potential PET-MAD and D3 (116 atoms): 394 s on 16 vCPUs (AMD EPYC).", "r²SCAN+rVV10 potentials and edges of a bulk crystal in our DFT code, 2 runs (10 to 12 atoms): 7 to 12 s each on 16 vCPUs (AMD EPYC).", "HSE06 band edges of a bulk crystal in our DFT code, 2 runs (10 to 12 atoms): 7 to 13 s each on 16 vCPUs (AMD EPYC).", "r²SCAN+rVV10 relaxation of a slab in our DFT code, 3 runs (36 to 116 atoms): 36 to 230 s each on 16 vCPUs (AMD EPYC).", "r²SCAN+rVV10 single point of a slab in our DFT code, 3 runs (36 to 116 atoms): 15 to 77 s each on 16 vCPUs (AMD EPYC, Intel Xeon)."]}